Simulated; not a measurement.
{"material": "I-42m Cu₂CdSnTe₄(101) on P4₂/mnm SnO₂(110)", "family": "junctions of semiconductors and insulators", "design": {"substrate": "SnO2", "film": "Cu2CdSnTe4", "fit": 1}, "method": "One abrupt interface between two stoichiometric slabs in vacuum, at 0 K, with the film strained to the substrate. Indices are on the axes of each space group's standard setting. Each crystal was relaxed beforehand in r²SCAN+rVV10 in VASP. The learned potential PET-MAD ranked its faces and endings, and with D3 chose the arrangement, and but for magnetic metals and some other magnets set the film's thinning and inner displacements and each slab's far face, which DFT holds as they are. r²SCAN+rVV10 in our DFT code (PAW, 480 eV, dipole correction) relaxed up to 6 Å on each side of the interface, and the same atoms of each slab alone, for up to three pairs of endings. The values are those of the pair with the highest work of separation less the cost of its two cuts, which is the potential's less what the bare slabs gain in DFT. Band edges are those of the unstrained bulk crystals in HSE06, plus any spin–orbit shift from r²SCAN in VASP, lined up by the atoms' potentials in each slab's middle, and followed to the interface along any field there.", "check_against_measurements": {"summary": "The valence offsets were compared with published measurements on 103 pairs, whatever face was measured, and the conduction offsets on 40, many of them derived from measured gaps. They were 0.91 and 0.93 eV off (root mean square). Half of the valence offsets were within 0.38 eV, but 19 missed by over 1 eV, and the worst by 3.9 eV. Sorted afterwards, those with a face that is said to be made neutral by a partly filled plane, or with a warning of a field, did no better than predicting no change, and those with a gap of over 6 eV were about 1.2 eV off. The work and the dipole are unchecked. About a fifth of the library was added after this comparison: most of its magnets, ordered alloys and semimetals, every crystal of over 24 atoms, and those with Pr, Nd or a noble gas.", "properties": {"valence offset": {"bar": "missed, with a mean error in a change of 0.92 eV, against a bar of 0.35 and 1.76 for predicting no change", "least_change_taken_as_resolved": "0.95 eV"}, "conduction offset": {"bar": "missed, with a mean error in a change of 0.70 eV, against a bar of 0.35 and 1.42 for predicting no change", "least_change_taken_as_resolved": "0.95 eV"}}}, "known_limit": "Our DFT code often warns that a k-mesh, which is shifted off Γ, lacks the crystal's symmetry. For 107 bulk crystals with that warning, the HSE06 gaps were within 0.1 eV of VASP's. Its effect on the slabs is untested.", "warnings": ["Spin–orbit coupling may close or invert Cu₂CdSnTe₄'s gap, which these edges don't allow for, so they may be out by a few tenths of an eV.", "Nothing tests how far the two crystals would react in time, or whether this interface could be grown. Other faces, endings or oxygen contents can give very different values."], "caution": "Some of these results are doubtful; see the notes after them.", "substrate": {"formula": "SnO2", "space_group": "P4_2/mnm", "lattice_lengths_A": [4.752, 4.752, 3.205], "face": "(110)", "cells_in_the_ending": 1, "outer_planes_before_relaxing": "O, Sn₂O₂ at 1.3 Å, O at 2.6 Å", "on_the_relaxed_bare_face": "each element's outermost atom lies at a depth of 0.0 Å for O and 1.2 Å for Sn", "hse06_gap_eV": 2.85, "r2scan_rvv10_gap_without_spin_orbit_coupling_eV": 1.75, "spin_orbit_coupling_included": true, "bare_ionisation_energy_eV": 9.12, "bare_electron_affinity_eV": 6.27}, "film": {"formula": "Cu2CdSnTe4", "space_group": "I-42m", "lattice_lengths_A": [6.214, 6.214, 12.35], "face": "(101)", "cells_in_the_ending": 1, "outer_planes_before_relaxing": "Cu, Te at 0.8 Å, Cd at 1.4 Å, Te at 2.0 Å", "on_the_relaxed_bare_face": "each element's outermost atom lies at a depth of 0.0 Å for Te, 0.8 Å for Cu, 1.5 Å for Cd and 3.9 Å for Sn", "note": "The lattice lengths are the unstrained crystal's, and the bare levels the strained film's.", "hse06_gap_eV": 0.51, "r2scan_rvv10_gap_without_spin_orbit_coupling_eV": 0.17, "spin_orbit_coupling_included": true, "bare_ionisation_energy_eV": 5.15, "bare_electron_affinity_eV": 4.64}, "fit": "1 cell of Cu₂CdSnTe₄(101) on 2 of SnO₂(110), with [010] along [001], in 43.1 Å² and 104 atoms; the film is strained by +3.1% and −2.8% in the plane and −0.5% along its normal", "values": {"valence_offset_eV": 2.89, "conduction_offset_eV": 0.55, "work_of_separation_J_per_m2": 1.16, "shortest_distance_across_A": 1.99, "interface_dipole_eV": -1.08, "alignment": "a broken gap (type III), with the lower conduction edge in SnO₂ and the higher valence edge in Cu₂CdSnTe₄"}, "standard_errors": {"work_of_separation_J_per_m2": 0.02, "valence_offset_eV": 0.27, "conduction_offset_eV": 0.27, "interface_dipole_eV": 0.25, "shortest_distance_across_A": 0.06}, "definitions": {"valence_offset_eV": "The film's valence edge less the substrate's.", "conduction_offset_eV": "The film's conduction edge less the substrate's.", "work_of_separation_J_per_m2": "The energy to part the interface into two relaxed slabs, with the film still strained.", "shortest_distance_across_A": "The shortest distance between an atom of the substrate and one of the film.", "interface_dipole_eV": "How far joining raises the film's levels against the substrate's, from where a common vacuum level puts them.", "standard_errors": "Rough allowances for tied endings, a field in a slab, charge in r²SCAN's bands or a semimetal's gap on the k-mesh. They aren't statistical, and leave out the method's own error."}, "search": ["the learned potential PET-MAD, with D3's dispersion, relaxed 32 placings of 2 pairs of endings, and has a work of separation of 1.11 J/m² for this one", "SnO₂ ends, before relaxing and in one cell of its face, in O, Sn₂O₂ at 1.3 Å, O at 2.6 Å", "Cu₂CdSnTe₄ ends, before relaxing and in one cell of its face, in Cu, Te at 0.8 Å, Cd at 1.4 Å, Te at 2.0 Å"], "other_endings": ["in the same DFT with Cu₂CdSnTe₄ ending in Te, Sn at 0.6 Å, Te at 1.2 Å, Cu at 2.0 Å, which ranks 0.04 J/m² behind: valence offset +3.24 eV, conduction offset +0.90 eV, dipole −0.79 eV and work of separation 1.12 J/m², with a bare ionisation energy of 5.10 eV for Cu₂CdSnTe₄ and Sn–O nearest across (its joined cell's furthest atom, of Te, moved 0.71 Å; less sure, for a field in a slab and charge in r²SCAN's own bands)", "another pair of endings ties with the first, in this ranking or in the potential's alone, so its values could have come first"], "bonding": "shortest distance across 1.99 Å (Cu–O, the film's atom first); contacts within 1.17 times their covalent radii and 0.7 Å of both atoms' shortest: Cu–O 2.3 per nm² at 1.99 Å, Cd–O 2.3 per nm² at 2.20 Å, Te–Sn 2.3 per nm² at 2.98 Å", "structure": {"cell_A": [[-6.41, 0.0, 0.0], [-3.205, -6.72, 0.0], [0.0, 0.0, 56.0]], "symbols": "O Sn Sn O O O O Sn Sn O O O O Sn Sn O O O O Sn Sn O O O O Sn Sn O O O O Sn Sn O O O O Sn Sn O O O O Sn Sn O O O O Sn Sn O O O O Sn Sn O O O O Sn Sn O O O O Sn Sn O O O Te Sn Te Cu Te Cd Te Cu Te Sn Te Cu Te Cd Te Cu Te Sn Te Cu Te Cd Te Cu Te Sn Te Cu Te Cd Te Cu", "substrate_atoms": 72, "positions_from_the_learned_potential_A": [[-3.21, -6.72, 7.29], [-6.41, -3.36, 8.73], [-4.81, -0.0, 8.45], [-4.81, -4.61, 8.46], [-4.81, -2.12, 8.46], [-6.41, -0.0, 9.9], [-6.41, -3.36, 10.72], [-3.2, -0.0, 11.95], [-4.81, -3.36, 12.04], [-4.81, -1.32, 12.0], [-4.81, -5.41, 12.0], [-6.41, -3.36, 13.29], [-3.2, 0.0, 14.04], [-6.41, -3.36, 15.35], [-1.6, 0.0, 15.35], [-4.81, -4.67, 15.35], [-4.81, -2.05, 15.35], [-3.2, 0.0, 16.66], [-6.41, -3.36, 17.4], [-3.2, 0.0, 18.71], [-4.81, -3.36, 18.71], [-4.81, -1.31, 18.71], [-4.81, -5.41, 18.71], [-6.41, -3.36, 20.02], [-3.2, 0.0, 20.76], [-6.41, -3.36, 22.06], [-4.82, -6.72, 22.05], [-4.81, -4.67, 22.09], [-4.81, -2.05, 22.1], [-6.43, -6.7, 23.41], [-6.42, -3.4, 24.14], [-6.39, -6.71, 25.47], [-4.83, -3.34, 25.47], [-4.82, -1.27, 25.58], [-4.75, -5.41, 25.4], [-6.46, -3.29, 26.75], [-6.41, -6.72, 7.29], [-3.21, -3.36, 8.73], [-1.6, -0.0, 8.45], [-8.01, -4.61, 8.46], [-1.6, -2.12, 8.46], [-3.2, -0.0, 9.9], [-3.21, -3.36, 10.72], [-6.41, -0.0, 11.95], [-8.01, -3.36, 12.04], [-1.6, -1.32, 12.0], [-8.01, -5.41, 12.0], [-3.2, -3.36, 13.29], [0.0, 0.0, 14.04], [-3.2, -3.36, 15.35], [-4.81, 0.0, 15.35], [-8.01, -4.67, 15.35], [-1.6, -2.05, 15.35], [0.0, 0.0, 16.66], [-3.2, -3.36, 17.4], [0.0, 0.0, 18.71], [-1.6, -3.36, 18.71], [-1.6, -1.31, 18.71], [-8.01, -5.41, 18.71], [-3.2, -3.36, 20.02], [0.0, 0.0, 20.76], [-3.21, -3.36, 22.06], [-8.0, -6.72, 22.02], [-8.02, -4.66, 22.09], [-1.6, -2.05, 22.1], [-9.59, -6.71, 23.32], [-3.22, -3.35, 24.14], [-6.41, -0.01, 25.29], [-1.63, -3.39, 25.45], [-1.58, -1.31, 25.34], [-8.05, -5.46, 25.6], [-3.23, -3.38, 26.77], [-8.22, -5.59, 48.71], [-3.99, -1.09, 47.65], [-5.33, -3.48, 47.88], [-3.64, -5.19, 46.91], [-1.88, -0.44, 46.0], [-6.72, -2.77, 45.49], [-8.47, -4.89, 44.87], [-3.6, -0.01, 44.1], [-5.19, -1.88, 43.26], [-3.58, -4.08, 42.69], [-5.19, -6.27, 42.11], [-6.81, -1.41, 41.31], [-2.04, -3.23, 40.51], [-6.78, -5.43, 39.92], [-5.24, -0.91, 39.33], [-3.61, -2.74, 38.54], [-5.19, -4.6, 37.74], [-0.37, -0.07, 37.16], [-1.98, -2.27, 36.59], [-6.81, -4.13, 35.79], [-8.45, -5.95, 34.99], [-3.57, -1.43, 34.4], [-5.24, -3.63, 33.81], [-3.61, -5.45, 33.02], [-1.95, -0.61, 32.28], [-6.84, -2.86, 31.64], [-8.47, -5.02, 30.95], [-3.6, -0.16, 30.4], [-5.09, -2.08, 29.67], [-3.75, -4.38, 28.66], [-5.39, -6.69, 28.28], [-6.92, -1.76, 27.92]], "relaxed_positions_A": [[-3.21, -6.72, 7.29], [-6.41, -3.36, 8.73], [-4.81, -0.0, 8.45], [-4.81, -4.61, 8.46], [-4.81, -2.12, 8.46], [-6.41, -0.0, 9.9], [-6.41, -3.36, 10.72], [-3.2, -0.0, 11.95], [-4.81, -3.36, 12.04], [-4.81, -1.32, 12.0], [-4.81, -5.41, 12.0], [-6.41, -3.36, 13.29], [-3.2, 0.0, 14.04], [-6.41, -3.36, 15.35], [-1.6, 0.0, 15.35], [-4.81, -4.67, 15.35], [-4.81, -2.05, 15.35], [-3.2, 0.0, 16.66], [-6.41, -3.36, 17.4], [-3.2, 0.0, 18.71], [-4.81, -3.36, 18.71], [-4.81, -1.31, 18.71], [-4.81, -5.41, 18.71], [-6.41, -3.36, 20.02], [-3.2, 0.0, 20.76], [-6.42, -3.36, 22.07], [-4.82, -6.72, 22.07], [-4.81, -4.67, 22.06], [-4.81, -2.05, 22.08], [-6.44, -6.69, 23.39], [-6.43, -3.41, 24.12], [-6.4, -6.71, 25.46], [-4.84, -3.35, 25.46], [-4.82, -1.28, 25.52], [-4.78, -5.41, 25.36], [-6.47, -3.26, 26.74], [-6.41, -6.72, 7.29], [-3.21, -3.36, 8.73], [-1.6, -0.0, 8.45], [-8.01, -4.61, 8.46], [-1.6, -2.12, 8.46], [-3.2, -0.0, 9.9], [-3.21, -3.36, 10.72], [-6.41, -0.0, 11.95], [-8.01, -3.36, 12.04], [-1.6, -1.32, 12.0], [-8.01, -5.41, 12.0], [-3.2, -3.36, 13.29], [0.0, 0.0, 14.04], [-3.2, -3.36, 15.35], [-4.81, 0.0, 15.35], [-8.01, -4.67, 15.35], [-1.6, -2.05, 15.35], [0.0, 0.0, 16.66], [-3.2, -3.36, 17.4], [0.0, 0.0, 18.71], [-1.6, -3.36, 18.71], [-1.6, -1.31, 18.71], [-8.01, -5.41, 18.71], [-3.2, -3.36, 20.02], [0.0, 0.0, 20.76], [-3.21, -3.36, 22.07], [-8.01, -6.72, 22.04], [-8.02, -4.66, 22.06], [-1.61, -2.04, 22.07], [-9.59, -6.71, 23.34], [-3.23, -3.37, 24.12], [-6.43, -0.03, 25.34], [-1.64, -3.38, 25.46], [-1.62, -1.32, 25.25], [-8.06, -5.46, 25.6], [-3.24, -3.37, 26.76], [-8.12, -5.61, 48.69], [-3.88, -1.11, 47.62], [-5.23, -3.5, 47.85], [-3.54, -5.21, 46.88], [-1.78, -0.46, 45.97], [-6.62, -2.79, 45.47], [-8.37, -4.91, 44.85], [-3.5, -0.03, 44.08], [-5.09, -1.9, 43.23], [-3.48, -4.1, 42.66], [-5.09, -6.29, 42.08], [-6.71, -1.43, 41.28], [-1.94, -3.25, 40.49], [-6.68, -5.45, 39.9], [-5.14, -0.93, 39.31], [-3.51, -2.76, 38.51], [-5.09, -4.62, 37.71], [-0.27, -0.09, 37.14], [-1.88, -2.28, 36.56], [-6.71, -4.15, 35.76], [-8.35, -5.97, 34.97], [-3.47, -1.45, 34.38], [-5.14, -3.65, 33.79], [-3.51, -5.47, 32.99], [-1.85, -0.62, 32.26], [-6.76, -2.88, 31.64], [-8.38, -5.04, 30.92], [-3.51, -0.19, 30.41], [-5.0, -2.1, 29.66], [-3.66, -4.4, 28.66], [-5.32, -6.69, 28.24], [-6.76, -1.68, 27.9]], "largest_force_eV_per_A": 0.014}, "notes_on_the_results": {"warnings": ["In r²SCAN's narrower gaps the two crystals' bands overlap, so charge that passes between them may make the offsets too small."]}, "run_times": ["structure search with the learned potential PET-MAD and D3 (104 atoms): 323 s on 16 vCPUs (AMD EPYC).", "r²SCAN+rVV10 potentials and edges of a bulk crystal in our DFT code, 2 runs (6 to 8 atoms): 6 to 8 s each on 16 vCPUs (AMD EPYC, Intel Xeon).", "HSE06 band edges of a bulk crystal in our DFT code, 2 runs (6 to 8 atoms): 5 to 22 s each on 16 vCPUs (AMD EPYC, Intel Xeon).", "r²SCAN+rVV10 relaxation of a slab in our DFT code, 5 runs (32 to 104 atoms): 53 to 536 s each on 16 vCPUs (AMD EPYC, Intel Xeon).", "r²SCAN+rVV10 single point of a slab in our DFT code, 5 runs (32 to 104 atoms): 24 to 179 s each on 16 vCPUs (AMD EPYC, Intel Xeon)."]}